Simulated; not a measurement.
{"material": "Fm-3m Ca(100) on P4/mmm TlAlF₄(001)", "family": "metals on semiconductors and insulators", "design": {"substrate": "TlAlF4", "film": "Ca", "fit": 1}, "method": "Our DFT code. r²SCAN+rVV10 with PAW at 480 eV and a dipole correction, on two stoichiometric slabs that meet at one interface, in vacuum. A metal's slab is about 12 Å thick, and another's about 18 to 22 Å, or less in the densest crystals. The learned potential PET-MAD, with D3, thins the strained film, relaxes each slab's far face, and searches the placings of a few stored endings. It moves a magnetic metal, and some other magnets, only as a whole, and those thin as a usual metal does. For up to three pairs of endings, DFT then relaxes up to 6 Å on each side of the interface, with the rest of the film rigid, and the same atoms of each slab alone. The values are those of the pair with the highest work of separation less the cost of its two cuts, which is the potential's less what the bare slabs gain in DFT. Band edges are the unstrained bulk crystals' in HSE06, plus spin–orbit shifts from r²SCAN in VASP where an element is as heavy as Cu (in a magnet, only with Se, Br, Te or I). They are lined up by the atoms' potentials in each slab's middle, and followed to the interface along any field there. Where a metal's carriers enter r²SCAN's own bands, they are read just behind the relaxed atoms. The crystals were relaxed once beforehand in VASP's r²SCAN+rVV10, and PET-MAD ranked their faces.", "check_against_measurements": {"summary": "The barriers were compared with published measurements on 249 pairs, whatever face was measured and with a pair's two barriers related by its measured gap, and were 0.45 eV off for electrons and 0.53 for holes (root mean square), with the largest misses on wide gaps. Their differences between two substrates under one metal beat predicting none, though for electrons only narrowly without the gaps of over 5 eV, but those between two metals on one substrate didn't: they were 0.44 eV off against 0.38, though 70% of those measured at 0.2 eV or more had the right sign. The works were compared with those of 62 pairs, mostly from liquid drops on ceramics or glass and then raised by 28% (the median by which the solid metals' calculated surface energies exceed their liquids' measured surface tensions), and were 0.76 J/m² too high on average, most of all on nitrides, SiC and diamond, and their differences were worse than predicting none (1.04 against 0.54 J/m²). The dipole is unchecked. Where two metals' barriers were calculated to differ by 0.65 eV or more, the measured difference was typically a third of that, so a ranking of metals is the calculation's, and may not hold in real contacts. The 25 electron barriers that were calculated at 0.6 eV or less, with 1.5 eV or more for holes, were 0.5 eV too low on average. About a fifth of the library was added after this comparison: most of its magnets, ordered alloys and semimetals, every crystal of over 24 atoms, and those with Pr, Nd or a noble gas. Eleven electron barriers with those metals, seven of them Cr's, were then 0.77 eV off, or 0.43 without Cr on BN, which was 2.2 eV too low. Three more were stopped unfinished.", "properties": {"electron barrier": {"bar": "missed, with an error in a change of substrate of 0.63 eV, against a bar of 0.40 and 1.31 for predicting no change", "least_change_taken_as_resolved": "0.65 eV"}, "hole barrier": {"bar": "missed, with an error in a change of substrate of 0.80 eV, against a bar of 0.40 and 1.71 for predicting no change", "least_change_taken_as_resolved": "0.8 eV"}}, "failed": {"a barrier's change between two metals on one substrate": "an error of 0.44 eV, against a bar of 0.40 and 0.38 for predicting no change", "work of separation": "an error in a change of 1.04 J/m², against a bar of 0.45 and 0.54 for predicting no change"}}, "known_limit": "Against measurements of liquid metals on crystals with a gap, this method's works of separation did worse than predicting no change. They are those of ideal, clean faces, and can be many times the measured ones, above all on diamond, SiC and nitrides.", "no_result": "In the learned potential PET-MAD the two crystals' atoms mix at once, so the search found no abrupt interface.", "run_times": ["r²SCAN+rVV10 potentials and edges of a bulk crystal in our DFT code (6 atoms): 4 s on 16 vCPUs (AMD EPYC).", "HSE06 band edges of a bulk crystal in our DFT code (6 atoms): 8 s on 16 vCPUs (Intel Xeon)."]}